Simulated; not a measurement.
{"material": "P6₃/mmc V₂AlC(0001) on Pbca HfO₂(011)", "family": "metals on semiconductors and insulators", "design": {"substrate": "HfO2 Pbca", "film": "V2AlC", "fit": 1}, "method": "One abrupt interface between two stoichiometric slabs in vacuum, at 0 K, with the film strained to the substrate. Indices are on the axes of each space group's standard setting. Each crystal was relaxed beforehand in r²SCAN+rVV10 in VASP. The learned potential PET-MAD ranked its faces and endings, and with D3 chose the arrangement, and but for magnetic metals and some other magnets set the film's thinning and inner displacements and each slab's far face, which DFT holds as they are. r²SCAN+rVV10 in our DFT code (PAW, 480 eV, dipole correction) relaxed up to 6 Å on each side of the interface, and the same atoms of each slab alone, for up to three pairs of endings. The values are those of the pair with the highest work of separation less the cost of its two cuts, which is the potential's less what the bare slabs gain in DFT. Band edges are those of the unstrained bulk crystals in HSE06, plus any spin–orbit shift from r²SCAN in VASP, lined up by the atoms' potentials in each slab's middle, and followed to the interface along any field there.", "check_against_measurements": {"summary": "The barriers were compared with published measurements on 249 pairs, whatever face was measured and with a pair's two barriers related by its measured gap, and were 0.45 eV off for electrons and 0.53 for holes (root mean square), with the largest misses on wide gaps. Their differences between two substrates under one metal beat predicting none, though for electrons only narrowly without the gaps of over 5 eV, but those between two metals on one substrate didn't: they were 0.44 eV off against 0.38, though 70% of those measured at 0.2 eV or more had the right sign. The works were compared with those of 62 pairs, mostly from liquid drops on ceramics or glass and then raised by 28% (the median by which the solid metals' calculated surface energies exceed their liquids' measured surface tensions), and were 0.76 J/m² too high on average, most of all on nitrides, SiC and diamond, and their differences were worse than predicting none (1.04 against 0.54 J/m²). The dipole is unchecked. Where two metals' barriers were calculated to differ by 0.65 eV or more, the measured difference was typically a third of that, so a ranking of metals is the calculation's, and may not hold in real contacts. The 25 electron barriers that were calculated at 0.6 eV or less, with 1.5 eV or more for holes, were 0.5 eV too low on average. About a fifth of the library was added after this comparison: most of its magnets, ordered alloys and semimetals, every crystal of over 24 atoms, and those with Pr, Nd or a noble gas. Eleven electron barriers with those metals, seven of them Cr's, were then 0.77 eV off, or 0.43 without Cr on BN, which was 2.2 eV too low. Three more were stopped unfinished.", "properties": {"electron barrier": {"bar": "missed, with an error in a change of substrate of 0.63 eV, against a bar of 0.40 and 1.31 for predicting no change", "least_change_taken_as_resolved": "0.65 eV"}, "hole barrier": {"bar": "missed, with an error in a change of substrate of 0.80 eV, against a bar of 0.40 and 1.71 for predicting no change", "least_change_taken_as_resolved": "0.8 eV"}}, "failed": {"a barrier's change between two metals on one substrate": "an error of 0.44 eV, against a bar of 0.40 and 0.38 for predicting no change", "work of separation": "an error in a change of 1.04 J/m², against a bar of 0.45 and 0.54 for predicting no change"}}, "known_limit": "Against measurements of liquid metals on crystals with a gap, this method's works of separation did worse than predicting no change. They are those of ideal, clean faces, and can be many times the measured ones, above all on diamond, SiC and nitrides.", "warnings": ["Nothing tests how far the two crystals would react in time, or whether this interface could be grown. Other faces, endings or oxygen contents can give very different values."], "substrate": {"formula": "HfO2", "space_group": "Pbca", "lattice_lengths_A": [5.037, 9.968, 5.214], "face": "(011)", "cells_in_the_ending": 1, "outer_planes_before_relaxing": "HfO, HfO₂ at 0.4 Å, O₃ at 0.8 Å, HfO at 1.2 Å", "on_the_relaxed_bare_face": "each element's outermost atom lies at a depth of 0.0 Å for O and 0.7 Å for Hf", "hse06_gap_eV": 6.01, "r2scan_rvv10_gap_without_spin_orbit_coupling_eV": 4.88, "spin_orbit_coupling_included": true, "bare_ionisation_energy_eV": 7.66, "bare_electron_affinity_eV": 1.65}, "film": {"formula": "V2AlC", "space_group": "P6_3/mmc", "lattice_lengths_A": [2.88, 2.88, 13.097], "face": "(0001)", "cells_in_the_ending": 1, "outer_planes_before_relaxing": "V, C at 1.1 Å, V at 2.3 Å", "on_the_relaxed_bare_face": "each element's outermost atom lies at a depth of 0.0 Å for V, 1.1 Å for C and 4.4 Å for Al", "note": "The lattice lengths are the unstrained crystal's, and the bare levels the strained film's.", "bare_work_function_eV": 4.92}, "fit": "8 cells of V₂AlC(0001) on 1 of HfO₂(011), with [1-100] along [100], in 56.7 Å² and 160 atoms; the film is strained by +1.0% and −2.3% in the plane and +0.4% along its normal", "values": {"electron_barrier_eV": 1.43, "hole_barrier_eV": 4.58, "work_of_separation_J_per_m2": 2.27, "shortest_distance_across_A": 1.96, "interface_dipole_eV": 1.83}, "standard_errors": {}, "definitions": {"electron_barrier_eV": "The substrate's conduction edge less the Fermi level.", "hole_barrier_eV": "The Fermi level less the substrate's valence edge.", "work_of_separation_J_per_m2": "The energy to part the interface into two relaxed slabs, with the film still strained.", "shortest_distance_across_A": "The shortest distance between an atom of the substrate and one of the film.", "interface_dipole_eV": "How far joining raises the film's levels against the substrate's, from where a common vacuum level puts them."}, "search": ["the learned potential PET-MAD, with D3's dispersion, relaxed 32 placings of 2 pairs of endings, and has a work of separation of 2.88 J/m² for this one", "HfO₂ ends, before relaxing and in one cell of its face, in HfO, HfO₂ at 0.4 Å, O₃ at 0.8 Å, HfO at 1.2 Å", "V₂AlC ends, before relaxing and in one cell of its face, in V, C at 1.1 Å, V at 2.3 Å"], "other_endings": ["in the same DFT with V₂AlC ending in Al, V at 2.1 Å, which ranks 0.90 J/m² behind: electron barrier 1.67 eV, hole barrier 4.34 eV, dipole +0.93 eV and work of separation 1.31 J/m², with a bare work function of 4.26 eV for V₂AlC and Al–O nearest across (its joined cell's furthest atom, of O, moved 0.92 Å)"], "bonding": "shortest distance across 1.96 Å (V–O, the film's atom first); contacts within 1.17 times their covalent radii and 0.7 Å of both atoms' shortest: V–O 14.1 per nm² at 1.96–2.44 Å, V–Hf 8.8 per nm² at 2.58–3.06 Å", "structure": {"cell_A": [[5.037, 0.0, 0.0], [0.0, 11.249, 0.0], [0.0, 0.0, 44.8]], "symbols": "Hf O Hf O O O O O O Hf O Hf Hf O Hf O O O O O O Hf O Hf Hf O Hf O O O O O O Hf O Hf Hf O Hf O O O O O O Hf O Hf Hf O Hf O O O O O O Hf O Hf Hf O Hf O O O O O O Hf O Hf Hf O Hf O O O O O O Hf O Hf Hf O Hf O O O O O O Hf O Hf Al V C V Al V C V Al V C V Al V C V Al V C V Al V C V Al V C V Al V C V Al V C V Al V C V Al V C V Al V C V Al V C V Al V C V Al V C V Al V C V", "substrate_atoms": 96, "positions_from_the_learned_potential_A": [[4.28, 10.66, 7.97], [0.53, 0.67, 7.18], [1.38, 4.96, 7.88], [2.39, 6.56, 7.32], [2.56, 3.29, 7.97], [0.1, 3.3, 8.08], [2.68, 9.3, 8.26], [0.12, 8.84, 8.12], [4.64, 5.66, 8.53], [3.68, 7.47, 8.57], [3.07, 0.69, 8.89], [1.3, 1.78, 8.67], [3.85, 3.84, 9.56], [2.06, 5.07, 9.72], [1.35, 9.25, 9.86], [0.37, 11.08, 9.66], [0.03, 7.66, 10.33], [2.56, 7.58, 10.34], [0.06, 2.3, 10.42], [2.56, 2.43, 10.6], [3.1, 10.03, 10.85], [3.75, 0.72, 10.91], [4.47, 5.0, 11.19], [1.21, 6.14, 11.26], [3.83, 8.39, 11.94], [0.64, 9.46, 11.94], [1.23, 2.57, 12.26], [1.88, 4.49, 12.37], [2.51, 0.84, 12.57], [5.02, 0.79, 12.68], [2.51, 6.88, 12.79], [5.02, 6.82, 12.9], [4.37, 3.17, 13.12], [3.75, 5.11, 13.2], [3.18, 9.52, 13.5], [1.29, 10.56, 13.52], [3.75, 1.52, 14.26], [1.86, 2.56, 14.29], [1.29, 6.97, 14.59], [0.66, 8.91, 14.67], [0.01, 5.26, 14.88], [2.53, 5.2, 14.99], [0.01, 0.05, 15.1], [2.53, 11.24, 15.21], [3.18, 7.59, 15.43], [3.81, 9.52, 15.51], [4.37, 2.69, 15.81], [1.23, 3.73, 15.83], [3.81, 5.94, 16.57], [0.66, 6.98, 16.6], [1.23, 0.14, 16.9], [1.86, 2.08, 16.98], [2.51, 9.67, 17.19], [5.02, 9.62, 17.3], [2.51, 4.47, 17.41], [5.02, 4.41, 17.52], [4.37, 0.75, 17.74], [3.75, 2.69, 17.82], [3.18, 7.11, 18.12], [1.29, 8.15, 18.14], [3.75, 10.35, 18.88], [1.86, 0.14, 18.91], [1.29, 4.56, 19.21], [0.66, 6.49, 19.29], [0.01, 2.84, 19.5], [2.53, 2.78, 19.61], [0.01, 8.88, 19.72], [2.55, 8.82, 19.85], [3.16, 5.17, 20.01], [3.82, 7.07, 20.07], [4.39, 0.2, 20.53], [1.21, 1.29, 20.45], [3.8, 3.51, 21.13], [0.56, 4.64, 21.28], [1.27, 8.96, 21.45], [1.89, 10.89, 21.69], [2.52, 7.22, 21.79], [5.01, 7.32, 21.9], [2.48, 2.05, 22.05], [5.02, 2.06, 22.14], [4.57, 9.76, 22.78], [3.72, 0.43, 22.56], [3.01, 4.68, 22.58], [1.27, 5.83, 22.79], [3.75, 7.87, 23.5], [1.91, 8.82, 23.49], [1.32, 2.22, 23.88], [0.67, 4.13, 24.14], [4.96, 0.84, 24.36], [2.49, 0.27, 24.32], [0.01, 6.5, 24.3], [2.55, 6.36, 24.55], [3.07, 2.84, 24.65], [3.78, 4.71, 24.44], [4.32, 8.76, 25.31], [0.92, 10.28, 24.4], [1.85, 9.87, 37.62], [2.71, 0.03, 35.41], [3.55, 9.87, 34.28], [1.88, 9.87, 33.14], [2.73, 0.03, 30.99], [1.86, 9.87, 28.88], [3.48, 9.9, 27.78], [2.62, 0.05, 26.54], [1.85, 1.44, 37.62], [2.71, 2.84, 35.41], [3.55, 1.44, 34.28], [1.88, 1.44, 33.14], [2.73, 2.84, 30.99], [1.89, 1.46, 28.82], [3.55, 1.43, 27.62], [2.74, 2.88, 26.54], [4.37, 0.03, 37.62], [0.19, 1.43, 35.41], [1.03, 0.03, 34.28], [4.39, 0.03, 33.14], [0.21, 1.44, 30.99], [4.36, 0.07, 28.85], [1.03, 0.03, 27.75], [0.19, 1.33, 26.53], [1.85, 4.25, 37.62], [2.71, 5.65, 35.41], [3.55, 4.25, 34.28], [1.88, 4.25, 33.14], [2.73, 5.65, 30.99], [1.89, 4.25, 28.8], [3.59, 4.27, 27.66], [2.69, 5.72, 26.62], [4.37, 2.84, 37.62], [0.19, 4.25, 35.41], [1.03, 2.84, 34.28], [4.39, 2.84, 33.14], [0.21, 4.25, 30.99], [4.4, 2.84, 28.8], [1.04, 2.8, 27.67], [0.3, 4.2, 26.58], [1.85, 7.06, 37.62], [2.71, 8.47, 35.41], [3.55, 7.06, 34.28], [1.88, 7.06, 33.14], [2.73, 8.47, 30.99], [1.88, 7.04, 28.82], [3.58, 7.1, 27.67], [2.75, 8.56, 26.63], [4.37, 5.66, 37.62], [0.19, 7.06, 35.41], [1.03, 5.65, 34.28], [4.39, 5.65, 33.14], [0.21, 7.06, 30.99], [4.42, 5.67, 28.79], [1.01, 5.67, 27.63], [0.14, 7.1, 26.45], [4.37, 8.47, 37.62], [0.19, 9.87, 35.41], [1.03, 8.47, 34.28], [4.39, 8.47, 33.14], [0.21, 9.87, 30.99], [4.39, 8.44, 28.9], [1.04, 8.42, 27.74], [0.14, 9.8, 26.8]], "relaxed_positions_A": [[4.28, 10.66, 7.97], [0.53, 0.67, 7.18], [1.38, 4.96, 7.88], [2.39, 6.56, 7.32], [2.56, 3.29, 7.97], [0.1, 3.3, 8.08], [2.68, 9.3, 8.26], [0.12, 8.84, 8.12], [4.64, 5.66, 8.53], [3.68, 7.47, 8.57], [3.07, 0.69, 8.89], [1.3, 1.78, 8.67], [3.85, 3.84, 9.56], [2.06, 5.07, 9.72], [1.35, 9.25, 9.86], [0.37, 11.08, 9.66], [0.03, 7.66, 10.33], [2.56, 7.58, 10.34], [0.06, 2.3, 10.42], [2.56, 2.43, 10.6], [3.1, 10.03, 10.85], [3.75, 0.72, 10.91], [4.47, 5.0, 11.19], [1.21, 6.14, 11.26], [3.83, 8.39, 11.94], [0.64, 9.46, 11.94], [1.23, 2.57, 12.26], [1.88, 4.49, 12.37], [2.51, 0.84, 12.57], [5.02, 0.79, 12.68], [2.51, 6.88, 12.79], [5.02, 6.82, 12.9], [4.37, 3.17, 13.12], [3.75, 5.11, 13.2], [3.18, 9.52, 13.5], [1.29, 10.56, 13.52], [3.75, 1.52, 14.26], [1.86, 2.56, 14.29], [1.29, 6.97, 14.59], [0.66, 8.91, 14.67], [0.01, 5.26, 14.88], [2.53, 5.2, 14.99], [0.01, 0.05, 15.1], [2.53, 11.24, 15.21], [3.18, 7.59, 15.43], [3.81, 9.52, 15.51], [4.37, 2.69, 15.81], [1.23, 3.73, 15.83], [3.81, 5.94, 16.57], [0.66, 6.98, 16.6], [1.23, 0.14, 16.9], [1.86, 2.08, 16.98], [2.51, 9.67, 17.19], [5.02, 9.62, 17.3], [2.51, 4.47, 17.41], [5.02, 4.41, 17.52], [4.37, 0.75, 17.74], [3.75, 2.69, 17.82], [3.18, 7.11, 18.12], [1.29, 8.15, 18.14], [3.75, 10.35, 18.88], [1.86, 0.14, 18.91], [1.29, 4.56, 19.21], [0.66, 6.49, 19.29], [0.01, 2.84, 19.5], [2.53, 2.78, 19.61], [0.01, 8.88, 19.72], [2.54, 8.82, 19.83], [3.18, 5.16, 19.97], [3.82, 7.07, 20.12], [4.38, 0.21, 20.5], [1.22, 1.29, 20.48], [3.81, 3.51, 21.15], [0.6, 4.64, 21.22], [1.26, 8.94, 21.48], [1.88, 10.89, 21.64], [2.52, 7.23, 21.79], [5.0, 7.3, 21.92], [2.49, 2.06, 22.05], [5.02, 2.02, 22.12], [4.56, 9.74, 22.76], [3.71, 0.41, 22.57], [3.07, 4.69, 22.58], [1.28, 5.81, 22.8], [3.74, 7.87, 23.58], [1.91, 8.84, 23.48], [1.3, 2.2, 23.91], [0.65, 4.12, 23.91], [4.91, 0.81, 24.32], [2.44, 0.27, 24.25], [0.05, 6.52, 24.34], [2.56, 6.31, 24.5], [3.02, 2.85, 24.68], [3.81, 4.7, 24.49], [4.31, 8.82, 25.35], [0.9, 10.27, 24.45], [1.84, 9.94, 37.74], [2.7, 0.1, 35.53], [3.54, 9.94, 34.4], [1.87, 9.94, 33.26], [2.72, 0.1, 31.11], [1.84, 9.95, 28.99], [3.48, 9.97, 27.89], [2.6, 0.1, 26.68], [1.84, 1.51, 37.74], [2.7, 2.91, 35.53], [3.54, 1.5, 34.4], [1.87, 1.5, 33.26], [2.72, 2.91, 31.11], [1.87, 1.52, 28.93], [3.52, 1.51, 27.72], [2.68, 2.97, 26.61], [4.36, 0.1, 37.74], [0.18, 1.5, 35.53], [1.03, 0.1, 34.4], [4.39, 0.1, 33.26], [0.21, 1.5, 31.11], [4.36, 0.13, 28.95], [1.0, 0.1, 27.85], [0.15, 1.41, 26.63], [1.84, 4.32, 37.74], [2.7, 5.72, 35.53], [3.54, 4.32, 34.4], [1.87, 4.32, 33.26], [2.72, 5.72, 31.11], [1.88, 4.3, 28.95], [3.55, 4.33, 27.81], [2.66, 5.77, 26.71], [4.36, 2.91, 37.74], [0.18, 4.31, 35.53], [1.03, 2.91, 34.4], [4.39, 2.91, 33.26], [0.21, 4.31, 31.11], [4.37, 2.88, 28.92], [1.02, 2.87, 27.79], [0.24, 4.3, 26.78], [1.84, 7.13, 37.74], [2.7, 8.53, 35.53], [3.54, 7.13, 34.4], [1.87, 7.13, 33.26], [2.72, 8.53, 31.11], [1.87, 7.13, 28.93], [3.56, 7.14, 27.78], [2.72, 8.6, 26.76], [4.36, 5.72, 37.74], [0.18, 7.13, 35.53], [1.03, 5.72, 34.4], [4.39, 5.72, 33.26], [0.21, 7.13, 31.11], [4.39, 5.75, 28.92], [1.03, 5.73, 27.81], [0.15, 7.14, 26.56], [4.36, 8.54, 37.74], [0.18, 9.94, 35.53], [1.03, 8.53, 34.4], [4.39, 8.53, 33.26], [0.21, 9.94, 31.11], [4.38, 8.52, 28.98], [1.02, 8.5, 27.84], [0.12, 9.88, 26.87]], "largest_force_eV_per_A": 0.04}, "run_times": ["structure search with the learned potential PET-MAD and D3 (160 atoms): 429 s on 16 vCPUs (AMD EPYC).", "r²SCAN+rVV10 potentials and edges of a bulk crystal in our DFT code (24 atoms): 12 s on 16 vCPUs (Intel Xeon).", "HSE06 band edges of a bulk crystal in our DFT code (24 atoms): 25 s on 60 vCPUs (AMD EPYC).", "r²SCAN+rVV10 relaxation of a slab in our DFT code, 5 runs (64 to 160 atoms): 44 to 782 s each on 16 vCPUs (AMD EPYC, Intel Xeon).", "r²SCAN+rVV10 single point of a slab in our DFT code, 5 runs (64 to 160 atoms): 34 to 387 s each on 16 vCPUs (AMD EPYC)."]}